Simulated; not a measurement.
{"property": "binding of a point defect to a dislocation", "host": "Nb", "host_structure": "bcc", "dislocation": "1/2⟨111⟩ screw dislocation", "burgers_vector": "1/2⟨111⟩, 2.83 Å long", "line": "⟨111⟩", "defect": "interstitial C", "series": ["Interstitials at the 1/2⟨111⟩ screw dislocation in Nb, by defect", "Interstitial C at the dislocations of Nb, by dislocation", "Interstitial C at the 1/2⟨111⟩ screw dislocation in bcc elements, by host"], "definition": "The defect's energy in the perfect crystal less that at its best place found at the core, each over the same cell without it, so that a positive value means attraction. The defect is defined by the atoms added and removed, and may take any shape.", "cell": "A periodic cell of 405 atoms, 8.5 Å long along the line, has two straight dislocations of opposite sign. Each lies 20 Å from the nearest other, and the cell was strained to cancel its mean normal stresses across the line, which leaves shear stresses of up to 0.1 GPa. One dislocation takes the defect.", "method": "Plane-wave PAW DFT in our DFT code, at 0 K, with no vibrations or spin–orbit coupling. Every run has a cutoff of 330 eV (the middle of its fade, and below the program's default for many elements) and Gaussian smearing of 0.25 eV. PBEsol relaxed the structures, at its own lattice. The values in r²SCAN and RPBE are single points on those, scaled to each one's own volume. Each supercell's energy follows our DFT code's search for lower electronic states, magnetic ones included. The reference is a perfect supercell of 216 atoms with the same length along the line. Forces are under 0.02 eV/Å, with the atoms over 11 Å across the line from the defect held, on a 1×1×2 k-mesh that is shifted by a quarter step. Half-shifted meshes of 2×2×7 and 3×3×7 in the two cells, run from the same moments with no new search, change PBEsol's binding by +0.05 eV, which is added to each method's value. They also decide between places within 0.08 eV.", "search": "At the core the learned potential PET-MAD made 85 relaxations, from unlike hollows and other places and from random leaps. DFT relaxed 4 structures: the lowest of those. The perfect crystal was searched likewise, with 1 in DFT.", "known_errors": "This kind of calculation narrowly missed its check against measurements. r²SCAN gave 9 of 13 bindings within a factor of 1.5 (median error 18%), while H in Al, N in Fe, O in Ta and Ag in Al were 36 to 70% too weak. Differences between like cases had 13 of 16 signs right, but a median error of 53%, where 50% was allowed. That covers only the hosts Al, Fe, Ni, Cu, Ag, Ta and W. In a test with embedded-atom potentials, this cell bound a vacancy 1% more strongly in W and 7% more strongly in Fe than a cell over twice as wide. In 5 DFT repeats, a line at least half as long again changed the binding by 0.015 eV (3%) on average. In 11 random cases, a search twice as wide and from another seed changed none by over 0.03 eV (3%). On nine bindings in Al, Cu, Mo and W, eight of them in smaller cells, r²SCAN in VASP differed by 0.012 eV (2%) on average, and by at most 0.035 eV (9%). On 27 in Al, Nb and Ta it differed by 0.029 eV (4%) on average, and most for Fe, whose moments differed too: by 0.12 eV (14%) in Ta, and by 0.23 eV in Nb, where our DFT code found no binding. In 58 tests of r²SCAN, PBEsol and RPBE on small cells, these settings gave forces within 0.5% of those at 600 eV with the default cores.", "binding_energy_eV": {"PBEsol": 0.2, "r²SCAN": 0.17, "RPBE": 0.22}, "agreement": "All find attraction. They span 0.05 eV, or 25% of their mean size.", "by_place": {"about": "PBEsol's binding at each unlike place that it relaxed, on the relaxations' mesh, plus the finer meshes' change of the best place's binding. So the other rows can be 0.1 eV off.", "columns": ["x from the core's middle (Å)", "y", "the clean site's volume (% over the crystal's)", "nearest atoms", "binding (eV)"], "rows": [[-3.2, -1.7, 1.1, "6 Nb at 2.09–2.23 Å", 0.2], [-1.9, 0.6, 1.8, "6 Nb at 2.10–2.26 Å", 0.09], [0.2, -0.8, 2.2, "7 Nb at 2.09–2.51 Å", -0.01]]}, "structures_in_PBEsol": {"about": "Of the main states. Atoms are given in Å from the guest, with z along the line, and at the core y normal to {110}. The crystal's nearest neighbours are 2.83 Å apart. An interstitial's clean site is the six nearest atoms of the clean cell. A Löwdin charge depends on its basis, and suits only a comparison of the two places.", "clean_core": {"atoms_unlike_the_crystal's_by_common_neighbour_analysis_in_2.83_ang_of_line": {"other": 3}}, "at_the_core": {"ang_from_the_core's_middle": 3.7, "clean_site's_Voronoi_volume_percent_over_the_crystal's": 1.1, "nearest_atoms": "6 Nb at 2.09–2.23 Å", "host_atoms_that_moved_over_0.3_bonds": 0, "Lowdin_charge_e": -0.66, "moment_added_to_the_cell_muB": 0.0, "atoms": ["C 0.00 0.00 0.00", "Nb 0.80 -1.40 1.33", "Nb -0.79 1.40 -1.33", "Nb -0.67 1.15 1.69", "Nb 0.65 -1.17 -1.69", "Nb 1.93 1.08 0.00", "Nb -1.95 -1.08 0.00", "Nb -0.70 -3.46 -0.76", "Nb 0.70 3.53 0.43", "Nb -3.35 1.23 0.75", "Nb 3.42 -1.21 -0.43", "Nb 2.01 1.15 -2.85", "Nb 2.04 1.11 2.85", "Nb -2.06 -1.15 2.84", "Nb -2.07 -1.12 -2.85", "Nb 2.09 -3.53 0.37", "Nb -1.98 3.60 -0.37", "Nb -0.73 -3.51 2.11", "Nb -3.41 1.23 -2.12", "Nb 0.67 -1.20 4.01", "Nb -0.69 1.18 -4.01"]}, "in_the_perfect_crystal": {"nearest_atoms": "6 Nb at 2.05–2.22 Å", "host_atoms_that_moved_over_0.3_bonds": 0, "Lowdin_charge_e": -0.65, "moment_added_to_the_cell_muB": 0.0, "atoms": ["C 0.00 0.00 0.00", "Nb -0.83 -1.45 -1.19", "Nb 0.83 1.45 1.19", "Nb 0.64 1.12 -1.80", "Nb -0.64 -1.12 1.80", "Nb 1.92 -1.11 0.00", "Nb -1.92 1.11 0.00", "Nb 2.00 -1.18 -2.84", "Nb 2.02 -1.14 2.84", "Nb -2.02 1.14 -2.84", "Nb -2.00 1.18 2.84", "Nb 3.35 1.17 -0.91", "Nb -3.35 -1.17 0.91", "Nb 0.67 -3.49 0.91", "Nb -0.67 3.49 -0.91", "Nb 0.68 1.19 3.87", "Nb -0.68 -1.19 -3.88", "Nb 2.06 3.57 0.02", "Nb -2.06 -3.57 -0.02", "Nb -3.43 -1.19 -1.96", "Nb 3.43 1.19 1.96", "Nb -0.69 3.56 1.96", "Nb 0.69 -3.57 -1.96"]}}, "run_times": ["PBEsol relaxation of the host alone in the dipole's cell, with a search for lower electronic states, in our DFT code (405 atoms): 86 s on one H200.", "a search of a defect's sites and shapes, with the learned potential PET-MAD, 2 runs (216 to 405 atoms): 159 to 317 s each on 16 vCPUs (AMD EPYC, Intel Xeon).", "PBEsol relaxation of the defect in the dipole's cell, with a search for lower electronic states, in our DFT code, 4 runs (406 atoms): 81 to 95 s each on one H100.", "PBEsol single point of the host alone in the dipole's cell, on a finer mesh, in our DFT code (405 atoms): 27 s on one H200.", "PBEsol single point of the defect in the dipole's cell, on a finer mesh, in our DFT code (406 atoms): 30 s on one H100.", "r²SCAN single point of the defect in the dipole's cell, with a search for lower electronic states, in our DFT code (406 atoms): 125 s on one H100.", "r²SCAN single point of the host alone in the dipole's cell, with a search for lower electronic states, in our DFT code (405 atoms): 124 s on one H100.", "RPBE single point of the defect in the dipole's cell, with a search for lower electronic states, in our DFT code (406 atoms): 73 s on one H100.", "RPBE single point of the host alone in the dipole's cell, with a search for lower electronic states, in our DFT code (405 atoms): 76 s on one H200.", "PBEsol relaxation of the host alone in the perfect supercell, with a search for lower electronic states, in our DFT code (216 atoms): 707 s on 16 vCPUs (AMD EPYC).", "PBEsol relaxation of the defect in the perfect supercell, with a search for lower electronic states, in our DFT code (217 atoms): 28 s on one H100.", "PBEsol single point of the host alone in the perfect supercell, on a finer mesh, in our DFT code (216 atoms): 22 s on one H200.", "PBEsol single point of the defect in the perfect supercell, on a finer mesh, in our DFT code (217 atoms): 21 s on one H100.", "r²SCAN single point of the defect in the perfect supercell, with a search for lower electronic states, in our DFT code (217 atoms): 41 s on one H100.", "r²SCAN single point of the host alone in the perfect supercell, with a search for lower electronic states, in our DFT code (216 atoms): 1,597 s on 16 vCPUs (AMD EPYC).", "RPBE single point of the defect in the perfect supercell, with a search for lower electronic states, in our DFT code (217 atoms): 28 s on one H100.", "RPBE single point of the host alone in the perfect supercell, with a search for lower electronic states, in our DFT code (216 atoms): 891 s on 16 vCPUs (AMD EPYC)."]}